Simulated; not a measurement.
{"formula": "Y3Cu2In9", "space_group": "Immm", "property": "plasma frequency and Fermi velocity", "method": {"name": "r²SCAN", "program": "The DFT code and BoltzTraP2 26.3.1", "known_error": "In our tests on 28 metals, its plasma frequencies missed the measured ones by 13% in the median and were mostly too high, most of all in the magnets Fe and FeSn, at 1.7 and 2.6 times the measured."}, "notes": ["BoltzTraP2 interpolated the bands from 5924 irreducible k-points. The sums over the Fermi surface are at 300 K, without spin–orbit coupling. The plasma frequency is Drude's, unscreened. All electrons are taken to have one mean free path λ, which isn't calculated. Correlations that make electrons heavier are left out."], "values": {"plasma_frequency_eV": 3.75, "rms_fermi_velocity_1e5_m_per_s": 5.64, "resistivity_times_mean_free_path_1e-16_ohm_m2": 21.5, "lowest_plasma_frequency_eV": 2.9, "highest_plasma_frequency_eV": 4.2, "resistivity_times_mean_free_path_along_best_axis_1e-16_ohm_m2": 16.9, "resistivity_times_mean_free_path_along_worst_axis_1e-16_ohm_m2": 34.2}, "structure": {"cell": {"a": 4.463, "b": 11.254, "c": 12.866}, "sites": [["Y", "2a", 0, 0, 0], ["Y", "4i", 0, 0, 0.3171], ["Cu", "4h", 0, 0.1955, 0.5], ["In", "2d", 0.5, 0, 0.5], ["In", "8l", 0, 0.2862, 0.1314], ["In", "8l", 0, 0.3735, 0.3502]], "relaxed_in": "r²SCAN", "starting_structure": "a guess, made by putting other elements into a known structure and scaling its cell"}, "ground_state": {"method": "r²SCAN", "program": "dft", "energy_above_hull_meV_per_atom": 101, "magnetic_order": "none"}, "notes_on_the_results": {"notes": ["The plasma frequency is 4.20 eV along b, 4.01 along a and 2.90 along c, with a root mean square of 3.75. On their own k-mesh, these sums have 0.39 states per eV and atom at the Fermi level.", "The resistivity times λ is 16.9 × 10⁻¹⁶ Ω m² along b, 19.6 along a and 34.2 along c, with a harmonic mean of 21.5."]}, "run_times": {"this_property": ["r²SCAN single point with band energies, 16 runs (14 atoms, 135 k-points): from 11 s (bands at 54 k-points) to 2.9 min (bands at 1,185 k-points) on 16 vCPUs, summing to 15 min.", "BoltzTraP2, band interpolation and Boltzmann transport, 5 runs (14 atoms): from 3 s (6 bands, 54 irreducible k-points) to 27 s (7 bands, 2,106 irreducible k-points) on 4 vCPUs (AMD EPYC), summing to 44 s.", "BoltzTraP2, band interpolation and Boltzmann transport (14 atoms, 7 bands, 5,924 irreducible k-points): 1.7 min on 32 vCPUs (AMD EPYC).", "Together these used 5.1 vCPU-hours."]}}